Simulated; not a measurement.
{"capacitor": "A film of polar (Pca2₁) Hf₀.₅Zr₀.₅O₂ (001), 8 cation planes thick, at the polar bulk's lattice, between Ta(110) electrodes, polarised upwards, with one O moved from the film's outermost layer into the electrode at the top face", "model": "It's a periodic stack at 0 K, which starts as one domain with abrupt, coherent interfaces, though the search may move their outermost anions. One slab of the electrode joins the film's top to the next image's bottom, which shorts the capacitor. The cell's area is 79.2 Å², each plane has 6 of the film's cations, and the electrodes are strained onto it. The alloy is one ordered arrangement, with the same composition in every layer, so its gap can differ from a random alloy's. Unless a change is named, the film starts stoichiometric, with each face ending in half of a plane of O, one for each outermost cation. Polarisation is counted from the cubic fluorite's, with every O kept between its two planes of cations.", "method": "Plane-wave PAW DFT in VASP 6.6.1 at 520 eV, with 2 irreducible k-points, Gaussian smearing of 0.15 eV and no spin. For each face the learned potential PET-MAD proposed structures, from a basin-hopping search of the registry and the outermost atoms' places, at one orientation of the electrode. Where it found several low ones, they were ranked by three DFT steps each, in a film of 6 cation planes whose middle was held as in the bulk. The whole stack's atoms and its third cell vector were then relaxed in r²SCAN+rVV10, with PET-MAD proposing the steps. Every other method is a single point on that structure. In that relaxed stack PET-MAD tried 18 anions to take and 24 places for the atom. After three DFT steps its best starts had 0.00 eV, 0.20 eV and 0.20 eV over the one that was relaxed in r²SCAN+rVV10, as a neutral cell. The defect repeats every 79 Å² (1.3×10¹⁴ cm⁻²), with its nearest image 5.2 Å away. A defect can trade electrons with the electrodes, and a charged one is then a sheet of charge, which can cost more than a dilute one would. No atom enters or leaves the cell. Where atoms took each other's sites, the defect is given where it ended. The emptied site is carried with the cation planes beside it. The bands' shifts are those of the electrostatic potential at the cations. A barrier is the distance from the Fermi level to the film's band edge, extrapolated to its outermost cations along the straight line of the electrostatic potential at its middle's atoms, whose slope is the field. In a polar (001) fluorite that line is fitted with a tail from each face, which falls to 31% a plane, so its field is the one that the middle would have without the faces' distortions. r²SCAN+rVV10's edges are those of a crystal that repeats the film's middle, on a Γ-centred mesh and without spin–orbit coupling. A layer's offset is null where it lacks a fifth or more of the bulk's anions. The outermost layer has the O on both sides of the outermost cations.", "known_errors": "Against measurements of which electrode takes more oxygen from Hf₀.₅Zr₀.₅O₂, three of four pairs are in the right order, which just misses our mark. TiN rightly comes before RuO₂, Mo and Pt, but W wrongly comes after Pt, by 0.3 eV (9%). Faces of nearly the same energy can have very different barriers, and the search can miss a lower one. Between HfO₂, Hf₀.₅Zr₀.₅O₂ and ZrO₂ on one electrode, beyond the usual shift between those films, 30% of the barriers differed by over 0.25 eV (14% of their mean), and the worst by 2.5 eV, which can reverse the change on switching. So such a difference may come from the face that was found, and not from the film or electrode.", "numerical_checks": "The relaxation took 4 DFT points, and left a largest force of 0.030 eV/Å. A single point with spin ended with no moment over 0.05 µB.", "the_film's_bulk": {"lattice": "stress-free", "atoms_in_its_cell": 12, "that_cell's_r²SCAN+rVV10_edges_A": [5.245, 5.035, 5.057], "angles_deg": [90.0, 90.0, 90.0], "gaps_eV": {"r²SCAN+rVV10": 4.59, "PBEsol": 4.03, "LDA": 3.97, "RPBE": 4.14, "TASK": 5.33, "HSE06": 5.75}, "the_polar_phase's_r²SCAN+rVV10_polarisation_across_the_film_uC_per_cm2": 54.7, "its_PBEsol_optical_permittivity": 5.22}, "the_electrodes": {"crystal": "bcc Ta", "face": "Ta(110)", "r²SCAN+rVV10_bulk_a_b_c_A": [3.295, 3.295, 3.295], "principal_strains_to_fit_the_film_percent": [-2.2, -4.0], "atomic_planes": 5, "atoms_in_its_first_plane": {"Ta": 11}}, "energy_to_make_it_eV": {"r²SCAN+rVV10": 1.08, "PBEsol": 0.91, "LDA": 0.7, "RPBE": 1.42, "the_methods_agree_in_sign": "yes", "PBEsol_on_a_finer_k-mesh": 0.91}, "without_the_defect": {"outcome": "It stays polar, with 108% of the bulk's polarisation across its middle.", "r²SCAN+rVV10_barriers_at_the_bottom_and_top_eV": {"for_electrons": [1.13, 1.72], "for_holes": [3.49, 2.9]}, "r²SCAN+rVV10_upward_field_MV_per_cm": 3.3}, "r²SCAN+rVV10_surroundings": {"the_emptied_site": {"height_above_the_bottom_cation_plane_A": 18.02, "its_nearest_atoms_before_A": "Ta 2.02; Hf 2.04; Zr 2.14; O 2.53; O 2.57; O 2.84; O 2.89", "and_after_A": "O 2.08; Hf 2.11; Ta 2.15; Zr 2.17; O 2.50; O 2.80; O 2.89"}, "the_moved_or_added_atom": {"height_above_the_bottom_cation_plane_A": 21.32, "its_nearest_atoms_A": "Ta 2.07; Ta 2.09; Ta 2.17; Ta 2.23; Ta 2.23; Ta 2.39", "Bader_charge_e": -1.39, "depth_past_the_electrode's_first_plane_of_metal_A": 1.14}, "electrons_that_the_electrode's_own_atoms_gain_at_the_bottom_and_top_by_Bader": [-0.04, -0.63], "cation_planes_from_the_bottom": {"height_A": [0.0, 2.5, 5.03, 7.55, 10.08, 12.6, 15.11, 17.58], "cations'_offset_above_their_layer's_anions_A": [null, 0.29, 0.3, 0.31, 0.31, 0.32, 0.32, null], "that_offset_in_the_bulk_A": [0.29, 0.29, 0.29, 0.29, 0.29, 0.29, 0.29, 0.29], "states_at_the_Fermi_level_per_eV_and_cation": [0.14, 0.0091, 0.00057, 5.7e-05, 0.0001, 0.0013, 0.015, 0.28], "cations'_mean_Bader_charge_e": [2.37, 2.67, 2.67, 2.67, 2.67, 2.67, 2.66, 2.12], "that_offset_without_the_defect_A": [null, 0.3, 0.31, 0.31, 0.31, 0.32, 0.32, null], "the_defect's_shift_of_the_bands_against_the_Fermi_level_eV": [-0.02, -0.03, -0.04, -0.06, -0.06, -0.07, -0.09, 0.07]}}, "r²SCAN+rVV10_structure": {"formula": "O96Hf24Zr24Ta55", "cell_A": [[5.245, 0.0, 0.0], [0.005, 15.105, 0.0], [0.633, 0.503, 32.697]], "only_these_atoms_are_printed": "those within 4.5 Å of the defect", "the_emptied_site_x_y_z_A": [0.78, 10.75, 18.02], "atoms_x_y_z_A": "Hf 5.11 9.94 15.08; Zr 2.48 12.70 15.15; O 3.37 10.92 15.54; O 0.83 11.52 16.09; O 1.37 8.95 16.39; O 3.96 13.71 16.39; O 3.98 8.63 16.42; O 1.32 14.02 16.49; Zr 2.75 10.01 17.53; Hf 0.18 2.62 17.56; Hf 0.06 12.69 17.58; Hf 0.16 7.72 17.61; O 4.81 0.66 17.74; O 2.19 2.06 17.83; O 3.45 11.86 17.95; Ta 5.01 0.51 19.76; Ta 2.23 2.19 19.94; Ta 3.29 11.86 19.96; Ta 0.93 10.38 20.13; Ta 1.47 7.74 20.25; Ta 3.85 9.07 20.27; Ta 1.74 4.95 20.33; Ta 4.65 3.46 20.35; Ta 2.67 14.54 20.39; Ta 0.50 13.01 20.44; O 0.32 1.75 21.32; Ta 3.74 1.53 22.58; Ta 1.30 0.22 22.61; Ta 3.33 4.32 22.65; Ta 0.43 5.73 22.67; Ta 4.21 13.88 22.68; Ta 0.98 3.07 22.80; Ta 5.18 0.89 25.03; Ta 2.36 2.25 25.08; Ta 4.73 3.66 25.09"}, "run_times": ["r²SCAN+rVV10 relaxation of the film's bulk crystal in VASP (12 atoms): 974 s on 32 vCPUs (AMD EPYC).", "r²SCAN+rVV10, PBEsol, LDA, RPBE, TASK band edges of the film's bulk crystal in VASP (12 atoms): 110 s on 32 vCPUs (AMD EPYC).", "HSE06 band edges of the film's bulk crystal in VASP (12 atoms): 2,856 s on 32 vCPUs (AMD EPYC).", "r²SCAN+rVV10 Berry phases and PBEsol optical permittivity of the film's bulk crystal in VASP (12 atoms): 1,084 s on 32 vCPUs (AMD EPYC).", "r²SCAN+rVV10 relaxation of an electrode's bulk crystal in VASP (2 atoms): 173 s on 16 vCPUs (AMD EPYC).", "search for an interface's structure with the learned potential PET-MAD, 2 runs (127 atoms): 777 to 1,063 s each on 32 vCPUs (AMD EPYC).", "first relaxation of a capacitor with the learned potential PET-MAD, 8 runs (163 to 199 atoms): 15 to 29 s each on 8 vCPUs (AMD EPYC, Intel Xeon).", "r²SCAN+rVV10 relaxation of a capacitor in VASP, with steps from PET-MAD, 11 runs (163 to 199 atoms): 2,049 to 6,761 s each on 32 vCPUs (AMD EPYC, Intel Xeon).", "search for a defect's site with the learned potential PET-MAD (199 atoms): 297 s on 32 vCPUs (AMD EPYC).", "r²SCAN+rVV10 single point of a capacitor in VASP, with Bader charges by critic2, 2 runs (199 atoms): 1,473 to 2,012 s each on 32 vCPUs (Intel Xeon).", "PBEsol, LDA, RPBE single points of a capacitor in VASP, 2 runs (199 atoms): 1,598 to 1,982 s each on 32 vCPUs (Intel Xeon).", "PBEsol single point of a capacitor in VASP, 2 runs (199 atoms): 2,409 to 3,474 s each on 32 vCPUs (AMD EPYC).", "r²SCAN+rVV10 single point of a capacitor with spin in VASP, 2 runs (199 atoms): 4,212 to 4,973 s each on 32 vCPUs (Intel Xeon).", "TASK single point of a capacitor in VASP (199 atoms): 1,409 s on 32 vCPUs (AMD EPYC).", "r²SCAN+rVV10 band edges and Berry phase of a crystal that repeats the film's middle in VASP (12 atoms): 88 s on 32 vCPUs (AMD EPYC)."]}